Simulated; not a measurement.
{"material": "Fm-3m Na₂S(110) on Pnma CaSc₂O₄(001)", "family": "junctions of semiconductors and insulators", "design": {"substrate": "CaSc2O4", "film": "Na2S", "fit": 1}, "method": "One abrupt interface between two stoichiometric slabs in vacuum, at 0 K, with the film strained to the substrate. Indices are on the axes of each space group's standard setting. Each crystal was relaxed beforehand in r²SCAN+rVV10 in VASP. The learned potential PET-MAD ranked its faces and endings, and with D3 chose the arrangement, and but for magnetic metals and some other magnets set the film's thinning and inner displacements and each slab's far face, which DFT holds as they are. r²SCAN+rVV10 in our DFT code (PAW, 480 eV, dipole correction) relaxed up to 6 Å on each side of the interface, and the same atoms of each slab alone, for up to three pairs of endings. The values are those of the pair with the highest work of separation less the cost of its two cuts, which is the potential's less what the bare slabs gain in DFT. Band edges are those of the unstrained bulk crystals in HSE06, plus any spin–orbit shift from r²SCAN in VASP, lined up by the atoms' potentials in each slab's middle, and followed to the interface along any field there.", "check_against_measurements": {"summary": "The valence offsets were compared with published measurements on 103 pairs, whatever face was measured, and the conduction offsets on 40, many of them derived from measured gaps. They were 0.91 and 0.93 eV off (root mean square). Half of the valence offsets were within 0.38 eV, but 19 missed by over 1 eV, and the worst by 3.9 eV. Sorted afterwards, those with a face that is said to be made neutral by a partly filled plane, or with a warning of a field, did no better than predicting no change, and those with a gap of over 6 eV were about 1.2 eV off. The work and the dipole are unchecked. About a fifth of the library was added after this comparison: most of its magnets, ordered alloys and semimetals, every crystal of over 24 atoms, and those with Pr, Nd or a noble gas.", "properties": {"valence offset": {"bar": "missed, with a mean error in a change of 0.92 eV, against a bar of 0.35 and 1.76 for predicting no change", "least_change_taken_as_resolved": "0.95 eV"}, "conduction offset": {"bar": "missed, with a mean error in a change of 0.70 eV, against a bar of 0.35 and 1.42 for predicting no change", "least_change_taken_as_resolved": "0.95 eV"}}}, "known_limit": "Our DFT code often warns that a k-mesh, which is shifted off Γ, lacks the crystal's symmetry. For 107 bulk crystals with that warning, the HSE06 gaps were within 0.1 eV of VASP's. Its effect on the slabs is untested.", "warnings": ["Only those faces of CaSc₂O₄ that have small cells were tried, so it may have one of lower energy.", "Nothing tests how far the two crystals would react in time, or whether this interface could be grown. Other faces, endings or oxygen contents can give very different values."], "substrate": {"formula": "CaSc2O4", "space_group": "Pnma", "lattice_lengths_A": [9.422, 3.139, 11.103], "face": "(001)", "cells_in_the_ending": 1, "outer_planes_before_relaxing": "O, CaO at 0.6 Å, Sc₂ at 1.2 Å, O at 1.6 Å", "on_the_relaxed_bare_face": "each element's outermost atom lies at a depth of 0.0 Å for O, 0.8 Å for Ca and 0.9 Å for Sc", "hse06_gap_eV": 5.2, "r2scan_rvv10_gap_without_spin_orbit_coupling_eV": 3.99, "spin_orbit_coupling_included": false, "bare_ionisation_energy_eV": 6.77, "bare_electron_affinity_eV": 1.58}, "film": {"formula": "Na2S", "space_group": "Fm-3m", "lattice_lengths_A": [6.476, 6.476, 6.476], "face": "(110)", "cells_in_the_ending": 1, "outer_planes_before_relaxing": "Na₂S, Na₂S at 2.3 Å", "on_the_relaxed_bare_face": "each element's outermost atom lies at a depth of 0.0 Å for S and 0.0 Å for Na", "note": "The lattice lengths are the unstrained crystal's, and the bare levels the strained film's.", "hse06_gap_eV": 3.59, "r2scan_rvv10_gap_without_spin_orbit_coupling_eV": 3.07, "spin_orbit_coupling_included": false, "bare_ionisation_energy_eV": 5.65, "bare_electron_affinity_eV": 2.06}, "fit": "2 cells of Na₂S(110) on 2 of CaSc₂O₄(001), with [001] along [010], in 59.2 Å² and 160 atoms; the film is strained by +2.9% and −3.0% in the plane and +0.2% along its normal", "values": {"valence_offset_eV": 1.53, "conduction_offset_eV": -0.08, "work_of_separation_J_per_m2": 0.76, "shortest_distance_across_A": 2.47, "interface_dipole_eV": 0.4, "alignment": "between types I and II, as the two conduction edges are nearly level"}, "standard_errors": {}, "definitions": {"valence_offset_eV": "The film's valence edge less the substrate's.", "conduction_offset_eV": "The film's conduction edge less the substrate's.", "work_of_separation_J_per_m2": "The energy to part the interface into two relaxed slabs, with the film still strained.", "shortest_distance_across_A": "The shortest distance between an atom of the substrate and one of the film.", "interface_dipole_eV": "How far joining raises the film's levels against the substrate's, from where a common vacuum level puts them."}, "search": ["the learned potential PET-MAD, with D3's dispersion, relaxed 32 placings, and has a work of separation of 0.92 J/m² for this one", "CaSc₂O₄ ends, before relaxing and in one cell of its face, in O, CaO at 0.6 Å, Sc₂ at 1.2 Å, O at 1.6 Å", "Na₂S ends, before relaxing and in one cell of its face, in Na₂S, Na₂S at 2.3 Å"], "other_endings": [], "bonding": "shortest distance across 2.47 Å (Na–O, the film's atom first); contacts within 1.17 times their covalent radii and 0.7 Å of both atoms' shortest: Na–O 6.8 per nm² at 2.47–2.56 Å, S–Ca 1.7 per nm² at 2.73 Å, Na–Sc 3.4 per nm² at 3.15–3.16 Å", "structure": {"cell_A": [[6.279, 0.0, 0.0], [0.0, 9.422, 0.0], [0.0, 0.0, 53.76]], "symbols": "O O Ca Sc Sc O O O O Sc Sc Ca O O O O Ca Sc Sc O O O O Sc Sc Ca O O O O Ca Sc Sc O O O O Sc Sc Ca O O O O Ca Sc Sc O O O O Sc Sc Ca O O O O Ca Sc Sc O O O O Sc Sc Ca O O O O Ca Sc Sc O O O O Sc Sc Ca O O O O Ca Sc Sc O O O O Sc Sc Ca O O O O Ca Sc Sc O O O O Sc Sc Ca O O Na Na S Na Na S Na Na S Na Na S Na Na S Na Na S Na Na S Na Na S Na Na S Na Na S Na Na S Na Na S Na Na S Na Na S Na Na S Na Na S", "substrate_atoms": 112, "positions_from_the_learned_potential_A": [[2.36, 0.22, 7.32], [0.79, 6.76, 7.9], [2.36, 2.31, 8.08], [2.36, 5.64, 8.38], [0.79, 8.82, 8.24], [0.79, 4.05, 8.43], [0.79, 1.34, 9.43], [2.36, 8.34, 9.85], [2.36, 5.46, 10.37], [2.36, 0.75, 10.78], [0.79, 4.04, 10.78], [0.78, 7.19, 11.17], [2.36, 2.82, 11.46], [0.79, 0.24, 11.99], [0.78, 4.91, 12.68], [2.35, 7.46, 13.16], [0.78, 2.41, 13.37], [0.78, 8.75, 13.83], [2.35, 5.46, 13.89], [2.35, 0.75, 14.23], [2.35, 3.54, 14.81], [0.78, 5.88, 15.34], [0.78, 8.67, 15.92], [0.78, 3.96, 16.26], [2.35, 0.67, 16.32], [2.35, 7.01, 16.77], [0.78, 1.96, 16.99], [2.35, 4.51, 17.47], [2.35, 9.23, 18.23], [0.78, 6.67, 18.71], [2.35, 2.3, 18.93], [2.35, 5.38, 19.38], [0.78, 8.67, 19.44], [0.78, 3.96, 19.78], [0.78, 1.17, 20.36], [2.35, 8.25, 20.89], [2.35, 5.47, 21.47], [2.35, 0.75, 21.81], [0.78, 4.04, 21.87], [0.78, 7.12, 22.33], [2.35, 2.75, 22.54], [0.78, 0.2, 23.02], [0.78, 4.9, 23.77], [2.35, 7.49, 24.26], [0.77, 2.48, 24.49], [0.78, 8.77, 24.91], [2.36, 5.45, 24.97], [2.35, 0.81, 25.22], [2.35, 3.57, 25.97], [0.82, 5.98, 26.34], [0.84, 8.79, 27.09], [0.78, 4.07, 27.49], [2.35, 0.96, 27.19], [2.36, 7.06, 27.67], [0.79, 1.99, 27.94], [2.36, 4.91, 28.56], [5.5, 0.22, 7.32], [3.93, 6.76, 7.9], [5.5, 2.31, 8.08], [5.5, 5.64, 8.38], [3.93, 8.82, 8.24], [3.93, 4.05, 8.43], [3.93, 1.34, 9.43], [5.49, 8.34, 9.85], [5.5, 5.46, 10.37], [5.5, 0.75, 10.78], [3.93, 4.04, 10.78], [3.92, 7.19, 11.17], [5.49, 2.82, 11.46], [3.93, 0.24, 11.99], [3.92, 4.91, 12.68], [5.49, 7.46, 13.16], [3.92, 2.41, 13.37], [3.92, 8.75, 13.83], [5.49, 5.46, 13.89], [5.49, 0.75, 14.23], [5.49, 3.54, 14.81], [3.92, 5.88, 15.34], [3.92, 8.67, 15.92], [3.92, 3.96, 16.26], [5.49, 0.67, 16.32], [5.49, 7.01, 16.77], [3.92, 1.96, 16.99], [5.49, 4.51, 17.47], [5.49, 9.23, 18.23], [3.92, 6.67, 18.71], [5.49, 2.3, 18.93], [5.49, 5.38, 19.38], [3.92, 8.67, 19.44], [3.92, 3.96, 19.78], [3.92, 1.17, 20.36], [5.49, 8.25, 20.89], [5.49, 5.47, 21.47], [5.49, 0.75, 21.81], [3.92, 4.04, 21.87], [3.92, 7.12, 22.33], [5.49, 2.75, 22.54], [3.92, 0.2, 23.02], [3.93, 4.9, 23.77], [5.49, 7.5, 24.28], [3.93, 2.48, 24.5], [3.92, 8.77, 24.91], [5.49, 5.45, 24.98], [5.49, 0.79, 25.33], [5.49, 3.6, 25.94], [3.9, 5.98, 26.34], [3.87, 8.79, 27.08], [3.94, 4.07, 27.49], [5.49, 0.86, 27.34], [5.5, 7.08, 27.67], [3.92, 1.98, 27.93], [5.5, 4.95, 28.41], [3.76, 7.94, 46.43], [0.88, 7.94, 46.43], [2.32, 0.87, 46.44], [0.74, 0.87, 44.19], [3.89, 0.87, 44.19], [5.46, 7.94, 44.25], [3.88, 7.94, 41.92], [0.76, 7.94, 41.92], [2.32, 0.87, 41.92], [0.74, 0.87, 39.62], [3.9, 0.87, 39.62], [5.46, 7.94, 39.62], [3.88, 7.94, 37.33], [0.76, 7.94, 37.33], [2.32, 0.87, 37.33], [0.74, 0.87, 35.04], [3.9, 0.87, 35.04], [5.46, 7.94, 35.04], [3.88, 7.93, 32.64], [0.74, 7.93, 32.64], [2.32, 0.81, 32.7], [0.7, 1.1, 30.44], [3.93, 1.11, 30.43], [5.44, 8.08, 30.21], [3.76, 3.23, 46.43], [0.88, 3.23, 46.43], [2.32, 5.58, 46.44], [0.74, 5.58, 44.19], [3.89, 5.58, 44.19], [5.46, 3.23, 44.25], [3.88, 3.23, 41.92], [0.76, 3.23, 41.92], [2.32, 5.58, 41.92], [0.74, 5.58, 39.62], [3.9, 5.58, 39.62], [5.46, 3.23, 39.62], [3.88, 3.23, 37.33], [0.76, 3.23, 37.33], [2.32, 5.58, 37.33], [0.74, 5.58, 35.04], [3.9, 5.58, 35.04], [5.46, 3.23, 35.04], [3.81, 3.22, 32.89], [0.83, 3.22, 32.9], [2.32, 5.63, 32.72], [0.71, 5.25, 30.39], [3.96, 5.27, 30.39], [5.46, 3.14, 30.92]], "relaxed_positions_A": [[2.36, 0.22, 7.32], [0.79, 6.76, 7.9], [2.36, 2.31, 8.08], [2.36, 5.64, 8.38], [0.79, 8.82, 8.24], [0.79, 4.05, 8.43], [0.79, 1.34, 9.43], [2.36, 8.34, 9.85], [2.36, 5.46, 10.37], [2.36, 0.75, 10.78], [0.79, 4.04, 10.78], [0.78, 7.19, 11.17], [2.36, 2.82, 11.46], [0.79, 0.24, 11.99], [0.78, 4.91, 12.68], [2.35, 7.46, 13.16], [0.78, 2.41, 13.37], [0.78, 8.75, 13.83], [2.35, 5.46, 13.89], [2.35, 0.75, 14.23], [2.35, 3.54, 14.81], [0.78, 5.88, 15.34], [0.78, 8.67, 15.92], [0.78, 3.96, 16.26], [2.35, 0.67, 16.32], [2.35, 7.01, 16.77], [0.78, 1.96, 16.99], [2.35, 4.51, 17.47], [2.35, 9.23, 18.23], [0.78, 6.67, 18.71], [2.35, 2.3, 18.93], [2.35, 5.38, 19.38], [0.78, 8.67, 19.44], [0.78, 3.96, 19.78], [0.78, 1.17, 20.36], [2.35, 8.25, 20.89], [2.35, 5.47, 21.47], [2.35, 0.75, 21.81], [0.78, 4.04, 21.87], [0.78, 7.12, 22.33], [2.35, 2.75, 22.54], [0.78, 0.2, 23.02], [0.78, 4.91, 23.75], [2.35, 7.49, 24.26], [0.77, 2.47, 24.5], [0.78, 8.77, 24.91], [2.35, 5.45, 24.96], [2.35, 0.81, 25.23], [2.35, 3.58, 25.94], [0.81, 5.97, 26.33], [0.84, 8.76, 27.07], [0.78, 4.06, 27.47], [2.35, 0.92, 27.21], [2.36, 7.03, 27.67], [0.79, 1.98, 27.9], [2.35, 4.89, 28.55], [5.5, 0.22, 7.32], [3.93, 6.76, 7.9], [5.5, 2.31, 8.08], [5.5, 5.64, 8.38], [3.93, 8.82, 8.24], [3.93, 4.05, 8.43], [3.93, 1.34, 9.43], [5.49, 8.34, 9.85], [5.5, 5.46, 10.37], [5.5, 0.75, 10.78], [3.93, 4.04, 10.78], [3.92, 7.19, 11.17], [5.49, 2.82, 11.46], [3.93, 0.24, 11.99], [3.92, 4.91, 12.68], [5.49, 7.46, 13.16], [3.92, 2.41, 13.37], [3.92, 8.75, 13.83], [5.49, 5.46, 13.89], [5.49, 0.75, 14.23], [5.49, 3.54, 14.81], [3.92, 5.88, 15.34], [3.92, 8.67, 15.92], [3.92, 3.96, 16.26], [5.49, 0.67, 16.32], [5.49, 7.01, 16.77], [3.92, 1.96, 16.99], [5.49, 4.51, 17.47], [5.49, 9.23, 18.23], [3.92, 6.67, 18.71], [5.49, 2.3, 18.93], [5.49, 5.38, 19.38], [3.92, 8.67, 19.44], [3.92, 3.96, 19.78], [3.92, 1.17, 20.36], [5.49, 8.25, 20.89], [5.49, 5.47, 21.47], [5.49, 0.75, 21.81], [3.92, 4.04, 21.87], [3.92, 7.12, 22.33], [5.49, 2.75, 22.54], [3.92, 0.2, 23.02], [3.93, 4.91, 23.75], [5.49, 7.5, 24.28], [3.93, 2.48, 24.51], [3.93, 8.77, 24.91], [5.49, 5.45, 24.97], [5.49, 0.78, 25.34], [5.49, 3.6, 25.93], [3.9, 5.97, 26.34], [3.87, 8.76, 27.07], [3.93, 4.06, 27.48], [5.49, 0.83, 27.37], [5.49, 7.06, 27.67], [3.92, 1.98, 27.89], [5.5, 4.93, 28.4], [3.75, 7.93, 46.49], [0.87, 7.93, 46.49], [2.32, 0.87, 46.5], [0.74, 0.86, 44.25], [3.89, 0.86, 44.26], [5.46, 7.93, 44.32], [3.88, 7.93, 41.98], [0.76, 7.93, 41.98], [2.32, 0.86, 41.98], [0.74, 0.87, 39.69], [3.9, 0.86, 39.69], [5.46, 7.93, 39.69], [3.88, 7.93, 37.4], [0.76, 7.93, 37.39], [2.32, 0.86, 37.39], [0.74, 0.87, 35.1], [3.9, 0.86, 35.1], [5.46, 7.93, 35.1], [3.89, 7.93, 32.7], [0.74, 7.92, 32.69], [2.32, 0.81, 32.74], [0.71, 1.09, 30.5], [3.94, 1.09, 30.5], [5.45, 8.12, 30.19], [3.75, 3.22, 46.49], [0.87, 3.22, 46.49], [2.32, 5.58, 46.5], [0.74, 5.58, 44.25], [3.89, 5.57, 44.26], [5.46, 3.22, 44.32], [3.88, 3.22, 41.98], [0.76, 3.22, 41.98], [2.32, 5.57, 41.98], [0.74, 5.58, 39.69], [3.9, 5.58, 39.69], [5.46, 3.22, 39.69], [3.88, 3.22, 37.4], [0.76, 3.22, 37.39], [2.32, 5.57, 37.39], [0.74, 5.58, 35.1], [3.9, 5.58, 35.1], [5.46, 3.22, 35.1], [3.82, 3.22, 32.95], [0.82, 3.22, 32.95], [2.32, 5.62, 32.73], [0.73, 5.21, 30.4], [3.94, 5.24, 30.41], [5.46, 3.13, 30.95]], "largest_force_eV_per_A": 0.051}, "run_times": ["structure search with the learned potential PET-MAD and D3 (160 atoms): 194 s on 16 vCPUs (Intel Xeon).", "r²SCAN+rVV10 potentials and edges of a bulk crystal in our DFT code, 2 runs (3 to 28 atoms): 4 to 17 s each on 16 vCPUs (AMD EPYC, Intel Xeon).", "HSE06 band edges of a bulk crystal in our DFT code (28 atoms): 17 s on 60 vCPUs (AMD EPYC).", "HSE06 band edges of a bulk crystal in our DFT code (3 atoms): 6 s on 16 vCPUs (AMD EPYC).", "r²SCAN+rVV10 relaxation of a slab in our DFT code, 3 runs (48 to 160 atoms): 33 to 623 s each on 16 vCPUs (AMD EPYC).", "r²SCAN+rVV10 single point of a slab in our DFT code, 3 runs (48 to 160 atoms): 19 to 126 s each on 16 vCPUs (AMD EPYC)."]}